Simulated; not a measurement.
{"material": "Fm-3m NaF(100) on Pnma AgTe(100)", "family": "junctions of semiconductors and insulators", "design": {"substrate": "AgTe", "film": "NaF", "fit": 1}, "method": "Our DFT code. r²SCAN+rVV10 with PAW at 480 eV and a dipole correction, on two stoichiometric slabs that meet at one interface, in vacuum. A metal's slab is about 12 Å thick, and another's about 18 to 22 Å, or less in the densest crystals. The learned potential PET-MAD, with D3, thins the strained film, relaxes each slab's far face, and searches the placings of a few stored endings. It moves a magnetic metal, and some other magnets, only as a whole, and those thin as a usual metal does. For up to three pairs of endings, DFT then relaxes up to 6 Å on each side of the interface, with the rest of the film rigid, and the same atoms of each slab alone. The values are those of the pair with the highest work of separation less the cost of its two cuts, which is the potential's less what the bare slabs gain in DFT. Band edges are the unstrained bulk crystals' in HSE06, plus spin–orbit shifts from r²SCAN in VASP where an element is as heavy as Cu (in a magnet, only with Se, Br, Te or I). They are lined up by the atoms' potentials in each slab's middle, and followed to the interface along any field there. Where a metal's carriers enter r²SCAN's own bands, they are read just behind the relaxed atoms. The crystals were relaxed once beforehand in VASP's r²SCAN+rVV10, and PET-MAD ranked their faces.", "check_against_measurements": {"summary": "The valence offsets were compared with published measurements on 103 pairs, whatever face was measured, and the conduction offsets on 40, many of them derived from measured gaps. They were 0.91 and 0.93 eV off (root mean square). Half of the valence offsets were within 0.38 eV, but 19 missed by over 1 eV, and the worst by 3.9 eV. Sorted afterwards, those with a face that is said to be made neutral by a partly filled plane, or with a warning of a field, did no better than predicting no change, and those with a gap of over 6 eV were about 1.2 eV off. The work and the dipole are unchecked. About a fifth of the library was added after this comparison: most of its magnets, ordered alloys and semimetals, every crystal of over 24 atoms, and those with Pr, Nd or a noble gas.", "properties": {"valence offset": {"bar": "missed, with a mean error in a change of 0.92 eV, against a bar of 0.35 and 1.76 for predicting no change", "least_change_taken_as_resolved": "0.95 eV"}, "conduction offset": {"bar": "missed, with a mean error in a change of 0.70 eV, against a bar of 0.35 and 1.42 for predicting no change", "least_change_taken_as_resolved": "0.95 eV"}}}, "known_limit": "Our DFT code often warns that a k-mesh, which is shifted off Γ, lacks the crystal's symmetry. For 107 bulk crystals with that warning, the HSE06 gaps were within 0.1 eV of VASP's. Its effect on the slabs is untested.", "no_result": "The band edges of bulk AgTe couldn't be calculated, so no DFT was run on the interface. The electrons did not reach self-consistency.", "run_times": ["structure search with the learned potential PET-MAD and D3 (112 atoms): 127 s on 16 vCPUs (Intel Xeon).", "r²SCAN+rVV10 potentials and edges of a bulk crystal in our DFT code, 2 runs (2 to 32 atoms): 4 to 20 s each on 16 vCPUs (AMD EPYC).", "HSE06 band edges of a bulk crystal in our DFT code (32 atoms): 47 s on 60 vCPUs (Intel Xeon).", "a step, with no result: 2,082 s on 16 vCPUs (Intel Xeon).", "HSE06 band edges of a bulk crystal in our DFT code (2 atoms): 6 s on 16 vCPUs (AMD EPYC)."]}